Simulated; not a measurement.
{"series": "Adsorption of MoO2Cl2 on H-ended Ge", "what_changes": "the face", "about": "These values are gathered from the members' own records, and the series may have further members that aren't given here. A pair of members is compared in the methods that have both. The methods disagree on it if two put it in opposite orders, each by more than any stated margin, and it's otherwise too close to tell if one is within that margin. Signs are counted likewise. A percentage is null where the mean size is within the margin. Agreement between methods doesn't show that they're right.", "quantities": [{"quantity": "adsorption energy, in eV", "methods_and_checks": ["Plane-wave PAW DFT, with one adsorbate in a periodic slab's cell. A learned potential proposed the poses, r²SCAN+rVV10 relaxed the best, and the other functionals took its lowest structure, which they relaxed again on metals and left as it was elsewhere, so another form may be lower in them. Each value is for the lowest structure found in which the adsorbate stays whole, counted from the clean slab and the free adsorbate, and is negative for binding. A member that reacted in every start, or in effect in its lowest structure, is missing. Reactions weren't searched for and no barrier was calculated, so a member with no remark on a lower product may be only metastable too. Members can also differ in their cell, as each one's coverage shows, and unlike surfaces in their slab's thickness and in how fully they're ended."], "members": [{"member": "Ge(100)-(2×1), with one H on each dimer atom", "note": "0.8 per nm²; no bond to the surface; the search also met a lower product of a reaction, at -0.50 eV in r²SCAN+rVV10; its class is unchecked against measurements", "r²SCAN+rVV10": -0.48, "rev-vdW-DF2": -0.39, "RPBE-D3": -0.5, "HSE06-D3": -0.68, "ωB97M-V": -0.52}, {"member": "Ge(110), with one H on each top Ge atom", "note": "0.7 per nm²; no bond to the surface; its class is unchecked against measurements", "r²SCAN+rVV10": -0.37, "rev-vdW-DF2": -0.32, "RPBE-D3": -0.41, "HSE06-D3": -0.53, "ωB97M-V": -0.4}, {"member": "Ge(111), with one H on each top Ge atom", "note": "0.8 per nm²; no bond to the surface; its class is unchecked against measurements", "r²SCAN+rVV10": -0.33, "rev-vdW-DF2": -0.29, "RPBE-D3": -0.37, "HSE06-D3": -0.52, "ωB97M-V": -0.36}], "agreement": {"margin": 0.05, "all methods": {"on_each_member's_sign": {"agree": 3, "disagree": 0}, "on_each_pair's_order": {"agree": 2, "disagree": 0, "too_close_to_tell": 1}}, "rev-vdW-DF2 against r²SCAN+rVV10": {"on_each_member's_sign": {"agree": 3, "disagree": 0}, "on_each_pair's_order": {"agree": 2, "disagree": 0, "too_close_to_tell": 1}, "mean_difference": 0.06, "mean_absolute_difference_as_percent_of_the_mean_size": 15.3, "mean_absolute_difference_in_changes_between_members_as_percent_of_their_mean_size": 33.3}, "RPBE-D3 against r²SCAN+rVV10": {"on_each_member's_sign": {"agree": 3, "disagree": 0}, "on_each_pair's_order": {"agree": 2, "disagree": 0, "too_close_to_tell": 1}, "mean_difference": -0.0333, "mean_absolute_difference_as_percent_of_the_mean_size": 8.5, "mean_absolute_difference_in_changes_between_members_as_percent_of_their_mean_size": 13.3}, "HSE06-D3 against r²SCAN+rVV10": {"on_each_member's_sign": {"agree": 3, "disagree": 0}, "on_each_pair's_order": {"agree": 2, "disagree": 0, "too_close_to_tell": 1}, "mean_difference": -0.183, "mean_absolute_difference_as_percent_of_the_mean_size": 46.6, "mean_absolute_difference_in_changes_between_members_as_percent_of_their_mean_size": 26.7}, "ωB97M-V against r²SCAN+rVV10": {"on_each_member's_sign": {"agree": 3, "disagree": 0}, "on_each_pair's_order": {"agree": 2, "disagree": 0, "too_close_to_tell": 1}, "mean_difference": -0.0333, "mean_absolute_difference_as_percent_of_the_mean_size": 8.5, "mean_absolute_difference_in_changes_between_members_as_percent_of_their_mean_size": 6.7}}}]}